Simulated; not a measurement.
{"series": "Single impacts of Ar on Si(111), with one H on each top Si atom, along the normal, aimed at a point 0.1 Å from the highest Si atom", "what_changes": "the impact's energy", "about": "These values are gathered from the members' own records, and the series may have further members that aren't given here. A pair of members is compared in the methods that have both. The methods disagree on it if two put it in opposite orders, each by more than any stated margin, and it's otherwise too close to tell if one is within that margin. Signs are counted likewise. A percentage is null where the mean size is within the margin. Agreement between methods doesn't show that they're right.", "quantities": [{"quantity": "the share of its energy that the projectile takes away, in %", "methods_and_checks": ["Each value is from one trajectory of a neutral atom into a slab at rest, by Born–Oppenheimer dynamics in VASP in the functional that is named. It hasn't been checked against measurements. The periodic cells are small, which can change what leaves and the damage. Such cells were tested against much larger ones with Ar, on a learned potential. Where either cell lost an atom off its top, both lost as many in about 70%. The counts of broken bonds differed by 28% of their mean. Bonds are judged by distance."], "members": [{"member": "25 eV", "note": "In r²SCAN: The Ar is reflected, and keeps 2.50 eV (10.0% of its energy). Knocked off the top: H. Once relaxed, atoms of the slab that have moved by over 1 Å: 1 Si (it began level with the host's top). The furthest move is 4.47 Å. Bonds between its remaining atoms that are broken: 3 Si–Si. New ones: 7 Si–Si (2.37 to 2.73 Å).", "r²SCAN": 10.0}, {"member": "50 eV", "note": "In r²SCAN: The Ar is reflected, and keeps 2.46 eV (4.9% of its energy). Knocked off the top: H. Once relaxed, atoms of the slab that have moved by over 1 Å: 2 Si (the deepest began 7.0 Å beneath the host's top), of which 1 took a like atom's place. The furthest move is 6.95 Å. Bonds between its remaining atoms that are broken: 5 Si–Si. New ones: 9 Si–Si (2.34 to 2.70 Å). Its own record lists a doubt.", "r²SCAN": 4.9}]}, {"quantity": "the projectile's greatest depth beneath the host's highest atom, in Å", "methods_and_checks": ["Each value is from one trajectory of a neutral atom into a slab at rest, by Born–Oppenheimer dynamics in VASP in the functional that is named. It hasn't been checked against measurements."], "members": [{"member": "25 eV", "r²SCAN": 0.03}, {"member": "50 eV", "note": "Its own record lists a doubt.", "r²SCAN": 1.52}]}, {"quantity": "the greatest kinetic energy of any of the slab's atoms, in eV", "methods_and_checks": ["Each value is from one trajectory of a neutral atom into a slab at rest, by Born–Oppenheimer dynamics in VASP in the functional that is named. It hasn't been checked against measurements."], "members": [{"member": "25 eV", "r²SCAN": 7.01}, {"member": "50 eV", "note": "Its own record lists a doubt.", "r²SCAN": 21.42}]}, {"quantity": "the potential energy at the step with the greatest force on the projectile, in eV", "methods_and_checks": ["Single points in VASP on structures from one r²SCAN trajectory for each member, counted from the slab at rest and the projectile far away. All the methods share those structures, and what an impact leaves is partly chance, so their agreement doesn't make a jump between members a trend. No such energy has been checked against a measurement."], "members": [{"member": "25 eV", "r²SCAN": 7.47, "r²SCAN+rVV10": 7.37, "PBEsol": 7.07, "RPBE": 7.64}, {"member": "50 eV", "note": "Its own record lists a doubt.", "r²SCAN": 12.82, "r²SCAN+rVV10": 12.71, "PBEsol": 12.24, "RPBE": 12.96}], "agreement": {"margin": 0.2, "all methods": {"on_each_member's_sign": {"agree": 2, "disagree": 0}, "on_each_pair's_order": {"agree": 1, "disagree": 0}}, "r²SCAN+rVV10 against r²SCAN": {"on_each_member's_sign": {"agree": 2, "disagree": 0}, "on_each_pair's_order": {"agree": 1, "disagree": 0}, "mean_difference": -0.105, "mean_absolute_difference_as_percent_of_the_mean_size": 1.0, "mean_absolute_difference_in_changes_between_members_as_percent_of_their_mean_size": 0.2}, "PBEsol against r²SCAN": {"on_each_member's_sign": {"agree": 2, "disagree": 0}, "on_each_pair's_order": {"agree": 1, "disagree": 0}, "mean_difference": -0.49, "mean_absolute_difference_as_percent_of_the_mean_size": 4.8, "mean_absolute_difference_in_changes_between_members_as_percent_of_their_mean_size": 3.4}, "RPBE against r²SCAN": {"on_each_member's_sign": {"agree": 2, "disagree": 0}, "on_each_pair's_order": {"agree": 1, "disagree": 0}, "mean_difference": 0.155, "mean_absolute_difference_as_percent_of_the_mean_size": 1.5, "mean_absolute_difference_in_changes_between_members_as_percent_of_their_mean_size": 0.6}}}, {"quantity": "the lasting energy of the relaxed slab and of all that left it, in eV", "methods_and_checks": ["Single points in VASP on structures from one r²SCAN trajectory for each member, counted from the slab at rest and the projectile far away. All the methods share those structures, and what an impact leaves is partly chance, so their agreement doesn't make a jump between members a trend. No such energy has been checked against a measurement. The periodic cells are small, which can change what leaves and the damage. Such cells were tested against much larger ones with Ar, on a learned potential. Where either cell lost an atom off its top, both lost as many in about 70%. The counts of broken bonds differed by 28% of their mean. Bonds are judged by distance."], "members": [{"member": "25 eV", "note": "One k-point couples the damage to its periodic images, so each method's value includes +0.05 eV, by which a shifted 2×2 mesh changes r²SCAN's on the same structures.", "r²SCAN": 9.24, "r²SCAN+rVV10": 9.17, "PBEsol": 7.99, "RPBE": 8.29}, {"member": "50 eV", "note": "One k-point couples the damage to its periodic images, so each method's value includes +0.20 eV, by which a shifted 2×2 mesh changes r²SCAN's on the same structures. Its own record lists a doubt.", "r²SCAN": 10.0, "r²SCAN+rVV10": 9.93, "PBEsol": 8.74, "RPBE": 9.06}], "agreement": {"margin": 0.3, "all methods": {"on_each_member's_sign": {"agree": 2, "disagree": 0}, "on_each_pair's_order": {"agree": 1, "disagree": 0}}, "r²SCAN+rVV10 against r²SCAN": {"on_each_member's_sign": {"agree": 2, "disagree": 0}, "on_each_pair's_order": {"agree": 1, "disagree": 0}, "mean_difference": -0.07, "mean_absolute_difference_as_percent_of_the_mean_size": 0.7, "mean_absolute_difference_in_changes_between_members_as_percent_of_their_mean_size": 0.0}, "PBEsol against r²SCAN": {"on_each_member's_sign": {"agree": 2, "disagree": 0}, "on_each_pair's_order": {"agree": 1, "disagree": 0}, "mean_difference": -1.25, "mean_absolute_difference_as_percent_of_the_mean_size": 13.0, "mean_absolute_difference_in_changes_between_members_as_percent_of_their_mean_size": 1.3}, "RPBE against r²SCAN": {"on_each_member's_sign": {"agree": 2, "disagree": 0}, "on_each_pair's_order": {"agree": 1, "disagree": 0}, "mean_difference": -0.945, "mean_absolute_difference_as_percent_of_the_mean_size": 9.8, "mean_absolute_difference_in_changes_between_members_as_percent_of_their_mean_size": 1.3}}}]}